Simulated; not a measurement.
{"material": "P4₂/mnm SnO₂(110) on P-42₁m BaTe₃(100)", "family": "junctions of semiconductors and insulators", "design": {"substrate": "BaTe3", "film": "SnO2", "fit": 1}, "method": "One abrupt interface between two stoichiometric slabs in vacuum, at 0 K, with the film strained to the substrate. Indices are on the axes of each space group's standard setting. Each crystal was relaxed beforehand in r²SCAN+rVV10 in VASP. The learned potential PET-MAD ranked its faces and endings, and with D3 chose the arrangement, and but for magnetic metals and some other magnets set the film's thinning and inner displacements and each slab's far face, which DFT holds as they are. r²SCAN+rVV10 in our DFT code (PAW, 480 eV, dipole correction) relaxed up to 6 Å on each side of the interface, and the same atoms of each slab alone, for up to three pairs of endings. The values are those of the pair with the highest work of separation less the cost of its two cuts, which is the potential's less what the bare slabs gain in DFT. Band edges are those of the unstrained bulk crystals in HSE06, plus any spin–orbit shift from r²SCAN in VASP, lined up by the atoms' potentials in each slab's middle, and followed to the interface along any field there.", "check_against_measurements": {"summary": "The valence offsets were compared with published measurements on 103 pairs, whatever face was measured, and the conduction offsets on 40, many of them derived from measured gaps. They were 0.91 and 0.93 eV off (root mean square). Half of the valence offsets were within 0.38 eV, but 19 missed by over 1 eV, and the worst by 3.9 eV. Sorted afterwards, those with a face that is said to be made neutral by a partly filled plane, or with a warning of a field, did no better than predicting no change, and those with a gap of over 6 eV were about 1.2 eV off. The work and the dipole are unchecked. About a fifth of the library was added after this comparison: most of its magnets, ordered alloys and semimetals, every crystal of over 24 atoms, and those with Pr, Nd or a noble gas.", "properties": {"valence offset": {"bar": "missed, with a mean error in a change of 0.92 eV, against a bar of 0.35 and 1.76 for predicting no change", "least_change_taken_as_resolved": "0.95 eV"}, "conduction offset": {"bar": "missed, with a mean error in a change of 0.70 eV, against a bar of 0.35 and 1.42 for predicting no change", "least_change_taken_as_resolved": "0.95 eV"}}}, "warnings": ["Nothing tests how far the two crystals would react in time, or whether this interface could be grown. Other faces, endings or oxygen contents can give very different values."], "caution": "Some of these results are doubtful; see the notes after them.", "substrate": {"formula": "BaTe3", "space_group": "P-42_1m", "lattice_lengths_A": [7.971, 7.971, 4.426], "face": "(100)", "cells_in_the_ending": 1, "outer_planes_before_relaxing": "Te, BaTe at 1.6 Å", "on_the_relaxed_bare_face": "each element's outermost atom lies at a depth of 0.0 Å for Te and 2.0 Å for Ba", "hse06_gap_eV": 1.38, "r2scan_rvv10_gap_without_spin_orbit_coupling_eV": 1.07, "spin_orbit_coupling_included": true, "bare_ionisation_energy_eV": 5.68, "bare_electron_affinity_eV": 4.3}, "film": {"formula": "SnO2", "space_group": "P4_2/mnm", "lattice_lengths_A": [4.752, 4.752, 3.205], "face": "(110)", "cells_in_the_ending": 1, "outer_planes_before_relaxing": "O, Sn₂O₂ at 1.3 Å, O at 2.6 Å", "on_the_relaxed_bare_face": "each element's outermost atom lies at a depth of 0.0 Å for O and 1.1 Å for Sn", "note": "The lattice lengths are the unstrained crystal's, and the bare levels the strained film's.", "hse06_gap_eV": 2.85, "r2scan_rvv10_gap_without_spin_orbit_coupling_eV": 1.75, "spin_orbit_coupling_included": true, "bare_ionisation_energy_eV": 8.86, "bare_electron_affinity_eV": 6.01}, "fit": "5 cells of SnO₂(110) on 3 of BaTe₃(100), with [1-12] along [01-1], in 105.8 Å² and 252 atoms; the film is strained by +3.4% and −4.9% in the plane and −0.8% along its normal", "values": {"valence_offset_eV": -2.27, "conduction_offset_eV": -0.8, "work_of_separation_J_per_m2": 0.75, "shortest_distance_across_A": 1.97, "interface_dipole_eV": 0.9, "alignment": "staggered (type II), with the lower conduction edge in SnO₂ and the higher valence edge in BaTe₃"}, "standard_errors": {}, "definitions": {"valence_offset_eV": "The film's valence edge less the substrate's.", "conduction_offset_eV": "The film's conduction edge less the substrate's.", "work_of_separation_J_per_m2": "The energy to part the interface into two relaxed slabs, with the film still strained.", "shortest_distance_across_A": "The shortest distance between an atom of the substrate and one of the film.", "interface_dipole_eV": "How far joining raises the film's levels against the substrate's, from where a common vacuum level puts them."}, "search": ["the learned potential PET-MAD, with D3's dispersion, relaxed 32 placings, and has a work of separation of 0.84 J/m² for this one", "BaTe₃ ends, before relaxing and in one cell of its face, in Te, BaTe at 1.6 Å", "SnO₂ ends, before relaxing and in one cell of its face, in O, Sn₂O₂ at 1.3 Å, O at 2.6 Å"], "other_endings": [], "bonding": "shortest distance across 1.97 Å (O–Te, the film's atom first); contacts within 1.17 times their covalent radii and 0.7 Å of both atoms' shortest: O–Te 0.9 per nm² at 1.97 Å, O–Ba 4.7 per nm² at 2.55–3.03 Å, Sn–Te 1.9 per nm² at 2.88–2.94 Å, Sn–Ba 0.9 per nm² at 3.91 Å", "structure": {"cell_A": [[4.426, 7.971, 0.0], [-8.853, 7.971, 0.0], [0.0, 0.0, 57.6]], "symbols": "Te Ba Te Te Te Ba Te Te Te Ba Te Te Te Ba Te Te Te Ba Te Te Te Ba Te Te Te Ba Te Te Te Ba Te Te Te Ba Te Te Te Ba Te Te Te Ba Te Te Te Ba Te Te Te Ba Te Te Te Ba Te Te Te Ba Te Te Te Ba Te Te Te Ba Te Te Te Ba Te Te O Sn Sn O O O O Sn Sn O O O O Sn Sn O O O O Sn Sn O O O O Sn Sn O O O O Sn Sn O O O O Sn Sn O O O O Sn Sn O O O O Sn Sn O O O O Sn Sn O O O O Sn Sn O O O O Sn Sn O O O O Sn Sn O O O O Sn Sn O O O O Sn Sn O O O O Sn Sn O O O O Sn Sn O O O O Sn Sn O O O O Sn Sn O O O O Sn Sn O O O O Sn Sn O O O O Sn Sn O O O O Sn Sn O O O O Sn Sn O O O O Sn Sn O O O O Sn Sn O O O O Sn Sn O O O O Sn Sn O O O O Sn Sn O O O O Sn Sn O O O", "substrate_atoms": 72, "positions_from_the_learned_potential_A": [[-2.25, 9.95, 6.86], [-4.42, 11.95, 8.86], [-0.5, 8.31, 8.3], [-6.6, 6.57, 9.92], [-2.2, 10.33, 10.98], [-4.43, 7.97, 12.53], [-3.89, 11.96, 12.53], [-2.23, 13.56, 14.13], [-2.2, 9.57, 14.92], [-4.43, 11.96, 16.52], [-0.54, 7.97, 16.52], [-6.62, 6.37, 18.12], [-2.23, 10.36, 18.9], [-4.43, 7.97, 20.5], [-3.89, 11.96, 20.5], [-2.23, 13.56, 22.11], [-2.2, 9.57, 22.89], [-4.43, 11.96, 24.49], [-0.54, 7.97, 24.49], [-6.75, 6.51, 26.08], [-2.13, 10.48, 26.91], [-3.78, 9.04, 29.65], [-4.08, 12.15, 28.23], [-5.78, 6.35, 29.79], [-6.67, 9.95, 6.86], [0.0, 3.97, 8.86], [-4.92, 8.31, 8.3], [2.25, 6.57, 9.92], [-6.63, 10.33, 10.98], [0.0, 0.0, 12.53], [0.54, 3.99, 12.53], [2.2, 5.59, 14.13], [-6.62, 9.57, 14.92], [-0.0, 3.99, 16.52], [-4.96, 7.97, 16.52], [2.23, 6.37, 18.12], [-6.66, 10.36, 18.9], [0.0, 0.0, 20.5], [0.54, 3.99, 20.5], [2.2, 5.59, 22.11], [-6.62, 9.57, 22.89], [-0.0, 3.99, 24.49], [-4.96, 7.97, 24.49], [2.22, 6.31, 26.04], [-6.06, 10.32, 27.23], [-8.7, 8.05, 29.3], [0.33, 3.84, 28.32], [2.05, 5.56, 29.84], [2.18, 9.95, 6.86], [0.0, 11.95, 8.86], [3.93, 8.31, 8.3], [-2.17, 6.57, 9.92], [-2.2, 2.36, 10.98], [-0.0, 7.97, 12.53], [-3.89, 3.99, 12.53], [-2.23, 5.59, 14.13], [2.23, 9.57, 14.92], [0.0, 11.96, 16.52], [3.89, 7.97, 16.52], [-2.2, 6.37, 18.12], [-2.23, 2.38, 18.9], [-0.0, 7.97, 20.5], [-3.89, 3.99, 20.5], [-2.23, 5.59, 22.11], [2.23, 9.57, 22.89], [0.0, 11.96, 24.49], [3.89, 7.97, 24.49], [-2.29, 6.36, 26.13], [-2.15, 2.22, 26.87], [0.1, 7.95, 28.08], [-4.05, 3.89, 28.3], [-1.88, 5.39, 29.43], [-0.26, 11.75, 50.74], [-1.59, 4.58, 49.28], [0.18, 10.15, 49.61], [-0.01, 3.28, 49.57], [-2.29, 2.68, 49.57], [-0.26, 11.74, 48.15], [-1.59, 4.57, 47.31], [1.51, 5.37, 46.11], [-1.15, 2.98, 46.0], [1.37, 10.47, 46.05], [0.76, 3.46, 46.05], [-1.59, 4.57, 44.77], [1.51, 5.37, 44.03], [-1.59, 4.58, 42.73], [1.95, 3.78, 42.73], [0.04, 3.29, 42.73], [-2.33, 2.67, 42.74], [1.51, 5.37, 41.44], [-1.59, 4.57, 40.7], [1.51, 5.37, 39.4], [-1.14, 2.98, 39.4], [1.37, 10.47, 39.4], [0.77, 3.47, 39.4], [-1.59, 4.57, 38.11], [1.51, 5.37, 37.36], [-1.59, 4.56, 36.05], [1.95, 3.79, 36.13], [0.04, 3.3, 36.04], [-2.33, 2.66, 36.02], [1.48, 5.35, 34.73], [-1.56, 4.54, 33.91], [1.52, 5.38, 32.7], [-1.12, 2.92, 32.58], [1.35, 10.47, 32.44], [0.81, 3.42, 32.49], [-1.56, 4.69, 31.34], [0.62, 8.56, 50.74], [-0.71, 1.39, 49.28], [1.06, 6.97, 49.61], [-7.98, 8.06, 49.57], [3.02, 7.47, 49.57], [0.62, 8.56, 48.15], [-0.71, 1.39, 47.31], [-6.46, 10.15, 46.11], [4.16, 7.76, 46.0], [2.26, 7.28, 46.05], [-7.21, 8.24, 46.05], [-0.7, 1.39, 44.77], [-6.46, 10.15, 44.03], [-0.7, 1.39, 42.73], [-6.01, 8.56, 42.73], [-7.93, 8.07, 42.73], [2.98, 7.46, 42.74], [-6.46, 10.15, 41.44], [-0.7, 1.39, 40.7], [-6.46, 10.16, 39.4], [4.17, 7.76, 39.4], [2.25, 7.28, 39.4], [-7.2, 8.25, 39.4], [-0.7, 1.39, 38.11], [-6.46, 10.15, 37.36], [-0.7, 1.39, 36.08], [-6.01, 8.54, 36.12], [-7.93, 8.08, 36.01], [2.97, 7.45, 36.0], [-6.47, 10.15, 34.86], [-0.71, 1.43, 34.01], [-6.45, 10.15, 32.91], [4.15, 7.75, 32.78], [2.2, 7.34, 32.77], [-7.22, 8.32, 32.58], [-0.72, 1.29, 31.37], [1.51, 5.37, 50.74], [-4.25, 14.14, 49.28], [1.95, 3.78, 49.61], [-2.67, 12.85, 49.57], [-4.95, 12.25, 49.57], [1.51, 5.37, 48.15], [-4.25, 14.14, 47.31], [-5.58, 6.97, 46.11], [-3.8, 12.54, 46.0], [-5.71, 12.07, 46.05], [-1.9, 13.03, 46.05], [-4.24, 14.14, 44.77], [-5.57, 6.97, 44.03], [-4.24, 14.14, 42.73], [-5.13, 5.37, 42.73], [-2.61, 12.86, 42.73], [-4.99, 12.24, 42.74], [-5.57, 6.97, 41.44], [-4.24, 14.14, 40.7], [-5.57, 6.97, 39.4], [-3.8, 12.55, 39.4], [-5.71, 12.06, 39.4], [-1.89, 13.04, 39.4], [-4.24, 14.14, 38.11], [-5.57, 6.97, 37.36], [-4.24, 14.13, 36.06], [-5.13, 5.4, 36.08], [-2.61, 12.86, 36.05], [-5.0, 12.24, 36.06], [-5.56, 6.99, 34.69], [-4.23, 14.11, 34.01], [-5.62, 6.92, 32.61], [-3.8, 12.54, 32.55], [-5.72, 12.01, 32.69], [-1.87, 12.92, 32.83], [-4.32, 14.22, 31.42], [-6.46, 10.15, 50.74], [-3.36, 10.95, 49.28], [-6.02, 8.56, 49.61], [-1.78, 9.66, 49.57], [-4.06, 9.06, 49.57], [-6.46, 10.15, 48.15], [-3.36, 10.95, 47.31], [-0.26, 11.75, 46.11], [-2.92, 9.36, 46.0], [-4.82, 8.88, 46.05], [-1.01, 9.84, 46.05], [-3.36, 10.95, 44.77], [-0.26, 11.75, 44.03], [-3.36, 10.95, 42.73], [0.18, 10.15, 42.73], [-1.73, 9.67, 42.73], [-4.1, 9.05, 42.74], [-0.26, 11.75, 41.44], [-3.36, 10.95, 40.7], [-0.26, 11.75, 39.4], [-2.91, 9.36, 39.4], [-4.83, 8.87, 39.4], [-1.0, 9.85, 39.4], [-3.36, 10.95, 38.11], [-0.26, 11.75, 37.36], [-3.37, 10.95, 36.08], [0.18, 10.16, 36.2], [-1.73, 9.68, 36.04], [-4.11, 9.03, 36.04], [-0.21, 11.72, 34.86], [-3.42, 10.95, 34.04], [-0.24, 11.74, 32.91], [-2.93, 9.4, 32.82], [-4.88, 8.91, 32.44], [-0.96, 9.86, 32.59], [-3.34, 10.89, 31.42], [-5.58, 6.96, 50.74], [-2.48, 7.76, 49.28], [-5.13, 5.37, 49.61], [-0.9, 6.47, 49.57], [-3.17, 5.87, 49.57], [-5.58, 6.96, 48.15], [-2.48, 7.76, 47.31], [0.62, 8.56, 46.11], [-2.03, 6.17, 46.0], [-3.94, 5.69, 46.05], [-0.13, 6.65, 46.05], [-2.47, 7.76, 44.77], [0.62, 8.56, 44.03], [-2.47, 7.76, 42.73], [1.07, 6.97, 42.73], [-0.84, 6.48, 42.73], [-3.22, 5.86, 42.74], [0.62, 8.56, 41.44], [-2.47, 7.76, 40.7], [0.63, 8.56, 39.4], [-2.03, 6.17, 39.4], [-3.94, 5.68, 39.4], [-0.12, 6.66, 39.4], [-2.47, 7.76, 38.11], [0.62, 8.56, 37.36], [-2.48, 7.77, 36.1], [1.07, 6.95, 36.11], [-0.84, 6.47, 36.01], [-3.21, 5.85, 36.0], [0.59, 8.59, 34.86], [-2.46, 7.79, 34.06], [0.62, 8.59, 32.92], [-2.05, 6.24, 32.73], [-3.93, 5.61, 32.62], [-0.12, 6.74, 32.54], [-2.51, 7.83, 31.48]], "relaxed_positions_A": [[-2.25, 9.95, 6.86], [-4.42, 11.95, 8.86], [-0.5, 8.31, 8.3], [-6.6, 6.57, 9.92], [-2.2, 10.33, 10.98], [-4.43, 7.97, 12.53], [-3.89, 11.96, 12.53], [-2.23, 13.56, 14.13], [-2.2, 9.57, 14.92], [-4.43, 11.96, 16.52], [-0.54, 7.97, 16.52], [-6.62, 6.37, 18.12], [-2.23, 10.36, 18.9], [-4.43, 7.97, 20.5], [-3.89, 11.96, 20.5], [-2.23, 13.56, 22.11], [-2.2, 9.57, 22.89], [-4.43, 11.96, 24.49], [-0.54, 7.97, 24.49], [-6.75, 6.53, 26.08], [-2.16, 10.5, 26.91], [-3.78, 8.92, 29.57], [-4.17, 12.09, 28.25], [-5.8, 6.27, 29.72], [-6.67, 9.95, 6.86], [0.0, 3.97, 8.86], [-4.92, 8.31, 8.3], [2.25, 6.57, 9.92], [-6.63, 10.33, 10.98], [0.0, 0.0, 12.53], [0.54, 3.99, 12.53], [2.2, 5.59, 14.13], [-6.62, 9.57, 14.92], [0.0, 3.99, 16.52], [-4.96, 7.97, 16.52], [2.23, 6.37, 18.12], [-6.66, 10.36, 18.9], [0.0, 0.0, 20.5], [0.54, 3.99, 20.5], [2.2, 5.59, 22.11], [-6.62, 9.57, 22.89], [0.0, 3.99, 24.49], [-4.96, 7.97, 24.49], [2.19, 6.38, 26.08], [-6.05, 10.24, 27.19], [-8.76, 7.92, 29.23], [0.31, 3.74, 28.28], [2.02, 5.42, 29.8], [2.18, 9.95, 6.86], [0.0, 11.95, 8.86], [3.93, 8.31, 8.3], [-2.17, 6.57, 9.92], [-2.2, 2.36, 10.98], [0.0, 7.97, 12.53], [-3.89, 3.99, 12.53], [-2.23, 5.59, 14.13], [2.23, 9.57, 14.92], [0.0, 11.96, 16.52], [3.89, 7.97, 16.52], [-2.2, 6.37, 18.12], [-2.23, 2.38, 18.9], [0.0, 7.97, 20.5], [-3.89, 3.99, 20.5], [-2.23, 5.59, 22.11], [2.23, 9.57, 22.89], [0.0, 11.96, 24.49], [3.89, 7.97, 24.49], [-2.26, 6.43, 26.17], [-2.22, 2.23, 26.85], [0.12, 8.06, 28.37], [-4.09, 3.88, 28.31], [-1.83, 5.29, 29.41], [-0.3, 11.62, 50.64], [-1.62, 4.45, 49.19], [0.15, 10.02, 49.52], [-0.04, 3.15, 49.47], [-2.32, 2.55, 49.47], [-0.29, 11.61, 48.05], [-1.62, 4.44, 47.21], [1.48, 5.24, 46.02], [-1.18, 2.85, 45.9], [1.34, 10.34, 45.96], [0.73, 3.33, 45.96], [-1.62, 4.44, 44.68], [1.48, 5.24, 43.93], [-1.62, 4.45, 42.64], [1.92, 3.65, 42.64], [0.01, 3.16, 42.63], [-2.36, 2.54, 42.64], [1.48, 5.24, 41.34], [-1.62, 4.44, 40.6], [1.48, 5.24, 39.3], [-1.17, 2.85, 39.3], [1.34, 10.34, 39.3], [0.74, 3.34, 39.3], [-1.62, 4.44, 38.01], [1.48, 5.24, 37.26], [-1.62, 4.43, 35.95], [1.92, 3.66, 36.06], [0.01, 3.16, 35.98], [-2.36, 2.53, 35.99], [1.47, 5.16, 34.7], [-1.63, 4.39, 33.87], [1.47, 5.2, 32.68], [-1.19, 2.77, 32.53], [1.3, 10.51, 32.3], [0.74, 3.26, 32.41], [-1.58, 4.61, 31.25], [0.59, 8.43, 50.64], [-0.74, 1.26, 49.19], [1.03, 6.83, 49.52], [-8.01, 7.93, 49.47], [2.99, 7.34, 49.47], [0.59, 8.42, 48.05], [-0.74, 1.25, 47.21], [-6.49, 10.02, 46.02], [4.13, 7.63, 45.9], [2.23, 7.15, 45.96], [-7.24, 8.11, 45.96], [-0.73, 1.25, 44.68], [-6.49, 10.02, 43.93], [-0.73, 1.26, 42.64], [-6.04, 8.43, 42.64], [-7.96, 7.94, 42.63], [2.95, 7.32, 42.64], [-6.49, 10.02, 41.34], [-0.73, 1.26, 40.6], [-6.49, 10.02, 39.3], [4.14, 7.63, 39.3], [2.22, 7.15, 39.3], [-7.23, 8.12, 39.3], [-0.73, 1.25, 38.01], [-6.49, 10.02, 37.26], [-0.74, 1.26, 35.97], [-6.04, 8.41, 36.0], [-7.96, 7.94, 35.96], [2.96, 7.31, 35.94], [-6.5, 10.02, 34.76], [-0.7, 1.29, 33.93], [-6.49, 10.01, 32.81], [4.1, 7.6, 32.69], [2.22, 7.06, 32.8], [-7.26, 8.19, 32.46], [-0.81, 1.14, 31.3], [1.48, 5.24, 50.64], [-4.28, 14.01, 49.19], [1.92, 3.65, 49.52], [-2.7, 12.71, 49.47], [-4.98, 12.12, 49.47], [1.48, 5.24, 48.05], [-4.28, 14.01, 47.21], [-5.61, 6.84, 46.02], [-3.83, 12.41, 45.9], [-5.74, 11.94, 45.96], [-1.93, 12.9, 45.96], [-4.27, 14.01, 44.68], [-5.6, 6.84, 43.93], [-4.27, 14.01, 42.64], [-5.16, 5.24, 42.64], [-2.64, 12.73, 42.63], [-5.02, 12.11, 42.64], [-5.6, 6.83, 41.34], [-4.27, 14.01, 40.6], [-5.6, 6.84, 39.3], [-3.83, 12.42, 39.3], [-5.74, 11.93, 39.3], [-1.92, 12.9, 39.3], [-4.27, 14.01, 38.01], [-5.6, 6.84, 37.26], [-4.27, 14.0, 35.96], [-5.16, 5.25, 36.0], [-2.63, 12.73, 35.99], [-5.02, 12.1, 36.01], [-5.6, 6.87, 34.62], [-4.21, 13.97, 33.92], [-5.65, 6.81, 32.54], [-3.83, 12.41, 32.46], [-5.74, 11.87, 32.6], [-1.9, 12.84, 32.73], [-4.32, 14.07, 31.31], [-6.49, 10.02, 50.64], [-3.39, 10.82, 49.19], [-6.05, 8.43, 49.52], [-1.81, 9.53, 49.47], [-4.09, 8.93, 49.47], [-6.49, 10.02, 48.05], [-3.39, 10.82, 47.21], [-0.29, 11.62, 46.02], [-2.95, 9.23, 45.9], [-4.85, 8.75, 45.96], [-1.04, 9.71, 45.96], [-3.39, 10.82, 44.68], [-0.29, 11.62, 43.93], [-3.39, 10.82, 42.64], [0.15, 10.02, 42.64], [-1.76, 9.54, 42.63], [-4.13, 8.92, 42.64], [-0.29, 11.62, 41.34], [-3.39, 10.82, 40.6], [-0.29, 11.62, 39.3], [-2.94, 9.23, 39.3], [-4.86, 8.74, 39.3], [-1.03, 9.72, 39.3], [-3.39, 10.82, 38.01], [-0.29, 11.62, 37.26], [-3.4, 10.83, 35.98], [0.16, 9.98, 35.97], [-1.77, 9.56, 35.96], [-4.14, 8.91, 36.0], [-0.22, 11.64, 34.77], [-3.51, 10.83, 33.96], [-0.26, 11.65, 32.82], [-2.93, 9.3, 32.73], [-4.89, 8.78, 32.38], [-1.03, 9.84, 32.67], [-3.4, 10.77, 31.32], [-5.61, 6.83, 50.64], [-2.51, 7.63, 49.19], [-5.16, 5.24, 49.52], [-0.93, 6.34, 49.47], [-3.2, 5.74, 49.47], [-5.61, 6.83, 48.05], [-2.51, 7.63, 47.21], [0.59, 8.43, 46.02], [-2.06, 6.04, 45.9], [-3.97, 5.56, 45.96], [-0.16, 6.52, 45.96], [-2.5, 7.63, 44.68], [0.59, 8.43, 43.93], [-2.5, 7.63, 42.64], [1.04, 6.84, 42.64], [-0.87, 6.35, 42.63], [-3.25, 5.73, 42.64], [0.59, 8.43, 41.34], [-2.5, 7.63, 40.6], [0.6, 8.43, 39.3], [-2.06, 6.04, 39.3], [-3.97, 5.55, 39.3], [-0.15, 6.53, 39.3], [-2.5, 7.63, 38.01], [0.59, 8.43, 37.26], [-2.5, 7.64, 36.0], [1.03, 6.87, 35.85], [-0.87, 6.35, 35.93], [-3.24, 5.73, 35.96], [0.59, 8.48, 34.58], [-2.59, 7.67, 33.99], [0.58, 8.4, 32.24], [-2.07, 6.12, 32.7], [-3.97, 5.55, 32.55], [-0.15, 6.41, 32.71], [-2.45, 7.73, 31.41]], "largest_force_eV_per_A": 0.204}, "notes_on_the_results": {"warnings": ["The joined cell has rearranged, moving an atom of Ba in BaTe₃ by 1.6 Å, and another search could end elsewhere."]}, "run_times": ["structure search with the learned potential PET-MAD and D3 (252 atoms): 804 s on 16 vCPUs (AMD EPYC).", "r²SCAN+rVV10 potentials and edges of a bulk crystal in our DFT code, 2 runs (6 to 8 atoms): 6 s each on 16 vCPUs (AMD EPYC, Intel Xeon).", "HSE06 band edges of a bulk crystal in our DFT code, 2 runs (6 to 8 atoms): 5 to 32 s each on 16 vCPUs (AMD EPYC, Intel Xeon).", "r²SCAN+rVV10 relaxation of a slab in our DFT code, 4 runs (72 to 252 atoms): 84 to 3,750 s each on 16 vCPUs (AMD EPYC).", "r²SCAN+rVV10 single point of a slab in our DFT code (252 atoms): 273 s on 60 vCPUs (AMD EPYC).", "r²SCAN+rVV10 single point of a slab in our DFT code, 2 runs (72 to 180 atoms): 75 to 298 s each on 16 vCPUs (AMD EPYC, Intel Xeon)."]}